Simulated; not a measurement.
{"formula": "Ag3GeP7", "space_group": "P2_1/m", "property": "Bader charges", "method": {"name": "r²SCAN, with Bader's analysis of the density", "program": "our DFT code", "known_error": "In our tests on over 100 crystals, our DFT code's and VASP's mean charges of an element differed by 0.01 e in the median, and by about 0.3 e at most, in perchlorates, where our DFT code's match a calculation with all the electrons."}, "notes": ["Sites are numbered by element in the order of the structure's list, and are given only where an element's atoms differ by 0.05 e or more.", "A Bader charge is not an oxidation state: in a salt it's usually smaller, and in an alloy it also counts how the atoms share the space.", "Our own script averages the atoms' charges, and gives any maximum of the density on a bond between two like atoms of a non-metal or metalloid to those atoms."], "caution": "The crystal's structure or ground state is in some doubt; see the notes after the results.", "values": {"mean_charges_e": {"Ag": 0.16, "Ge": 0.5, "P": -0.14}, "charges_of_unlike_sites_e": {"P1": -0.19, "P2": -0.06, "P3": -0.2, "P4": -0.14}, "mean_basin_volumes_Å3": {"Ag": 19.8, "Ge": 17.3, "P": 19.2}}, "structure": {"cell": {"a": 6.26, "b": 11.015, "c": 6.412, "beta": 107.21}, "sites": [["Ag", "2e", 0.0788, 0.25, 0.3205], ["Ag", "4f", 0.3053, 0.6101, 0.6877], ["Ge", "2e", 0.6939, 0.25, 0.9498], ["P", "2e", 0.2939, 0.25, 0.7308], ["P", "4f", 0.1701, 0.0814, 0.8396], ["P", "4f", 0.1969, 0.5993, 0.279], ["P", "4f", 0.2811, 0.0834, 0.1962]], "relaxed_in": "r²SCAN", "starting_structure": "a guess, made by putting other elements into another crystal's structure, and relaxing or resizing it with learned potentials"}, "ground_state": {"method": "r²SCAN", "program": "our DFT code", "energy_above_hull_meV_per_atom": 0, "magnetic_order": "none"}, "notes_on_the_results": {"notes": ["The remaining notes are on the crystal's structure and ground state.", "In r²SCAN, a gap as narrow as this crystal's is often half the real one, or less."]}, "run_times": {"this_property": ["Our DFT code, r²SCAN single point with Bader charges (22 atoms, 108 k-points): 18 s on 16 vCPUs (AMD EPYC)."]}}